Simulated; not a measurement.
{"title": "Ordered monolayers of R–SiMe₂(NMe₂) (R = dodecyl) on Si(111), with one OH on each top Si atom", "method": "Plane-wave PAW DFT in VASP 6.6.1, at 0 K with no vibrations. rev-vdW-DF2 relaxed the structures, and r²SCAN+rVV10, optB88-vdW and BEEF-vdW are single points on those. The three vdW-DFs use VASP's recommended PAW datasets at 500 eV, and r²SCAN+rVV10 harder ones at 600 eV. The single points have real-space projectors, a dipole correction and on a metal a finer mesh of k-points than the relaxations. Smearing is Gaussian, of 0.15 eV on a metal and otherwise 0.03, and energies are extrapolated to none. At each density, rigid molecules with extended chains were packed from random starts, the learned potential PET-MAD-S with D3 relaxed and varied the best of those, and DFT relaxed the lowest few. The free molecule is the lowest of up to four conformers, with its chain extended.", "known_errors": "This kind of calculation missed our marks against measured monolayers, each of which was compared at its measured density, or else at the one with the lowest energy per molecule. For 33 layers the change of work function was off by 0.5 to 0.6 eV (69 to 87%, by the functional), mostly too negative, which is about as poor as guessing one value. Only 8 of those were measured from a clean face, and there rev-vdW-DF2 was off by 0.4 eV (56%). The tilts of 22 were off by 23° (109%), mostly too large. The thicknesses of 13 were off by 18%, and the densities of 18 by 19%, both mostly too small. The energies are unchecked. A second, harder search of 55 random layers found a packing over 0.1 eV lower for 3 of them, by up to 0.3 eV (16%). It moved their changes of work function, which depend strongly on the packing, by about 0.14 eV (12%) on average, and by up to 1.6 eV. Finer k-points moved 16 layers' energies by at most 0.02 eV (0.3% on average). The layer is a perfect crystal with at most three molecules in its cell, on a flat face. So small a cell can space the heads unevenly, which overstates a layer's crowding. A real layer has disordered chains, domains and pinholes, and may rebuild the face, as thiolates do on Cu, Ag and Au by binding adatoms. The search started from the stated form of the head, with acidic protons free to move, so another form may be lower. No barrier to forming the layer, or to its falling apart, was calculated. The energies leave out the entropy that a gas loses on binding, and any solvent, so they don't by themselves say which density forms. ", "face": {"name": "Si(111), with one OH on each top Si atom", "made": "The slab was cut from the bulk crystal, with 3 bilayers and an H-capped back. The lowest bilayer and its H are held. The best arrangements from annealing with the learned potential PET-MAD-S were at most 0.01 eV lower in DFT. It keeps the lattice constants of r²SCAN+rVV10, and was relaxed again in each layer's own cell.", "caveat": "The full, ordered layer is an idealised ending."}, "molecule": {"formula": "C₁₆H₃₇NSi", "smiles": "CN(C)[Si](C)(C)CCCCCCCCCCCC", "R": "dodecyl"}, "equation": "O–H* + R–SiMe₂(NMe₂) → O–SiMe₂R* + HNMe₂", "notation": "* marks what is on the face, and a negative energy is downhill from the clean face and the gas. A tilt is from the face's normal, and the thickness runs from the clean face's highest atom to each molecule's highest, both other than H, and is averaged over the cell's molecules. The change of work function is that of the vacuum level over the face, against that under the slab. It leaves out band bending.", "layers": [{"molecules_per_nm²": 3.13, "area_per_molecule_Å²": 32.0, "molecules_in_the_cell": 2, "k_points": "2×3", "energy_of_the_equation_per_molecule_eV": {"rev-vdW-DF2": -1.28, "r²SCAN+rVV10": -1.32, "optB88-vdW": -1.78, "BEEF-vdW": -0.9}, "energy_per_area_in_rev-vdW-DF2_eV_per_nm²": -4.0, "change_of_work_function_eV": {"rev-vdW-DF2": -0.34, "r²SCAN+rVV10": -0.3, "optB88-vdW": -0.34, "BEEF-vdW": -0.37}, "tilt_of_each_tail_degrees": [56, 48], "thickness_Å": 11.6, "gauche_bonds_within_the_cell's_tails": 0, "each_molecule's_bonds_to_the_face_Å": ["Si–O 1.68", "Si–O 1.68"], "packings_relaxed_with_the_potential": 80, "DFT's_other_packings_above_it_eV_per_molecule": [0.02, 0.05], "notes_on_the_results": {"doubts": ["One of the face's O has moved by 0.9 Å under the layer, and the values include that change of the face."]}}, {"molecules_per_nm²": 2.61, "area_per_molecule_Å²": 38.4, "molecules_in_the_cell": 1, "k_points": "3×3", "energy_of_the_equation_per_molecule_eV": {"rev-vdW-DF2": -1.58, "r²SCAN+rVV10": -1.59, "optB88-vdW": -2.07, "BEEF-vdW": -1.38}, "energy_per_area_in_rev-vdW-DF2_eV_per_nm²": -4.1, "change_of_work_function_eV": {"rev-vdW-DF2": -0.19, "r²SCAN+rVV10": -0.17, "optB88-vdW": -0.19, "BEEF-vdW": -0.22}, "tilt_of_each_tail_degrees": [58], "thickness_Å": 10.3, "gauche_bonds_within_the_cell's_tails": 0, "each_molecule's_bonds_to_the_face_Å": ["Si–O 1.68"], "packings_relaxed_with_the_potential": 80, "DFT's_other_packings_above_it_eV_per_molecule": [0.09, 0.13]}, {"molecules_per_nm²": 2.23, "area_per_molecule_Å²": 44.8, "molecules_in_the_cell": 2, "k_points": "1×3", "energy_of_the_equation_per_molecule_eV": {"rev-vdW-DF2": -1.55, "r²SCAN+rVV10": -1.57, "optB88-vdW": -2.04, "BEEF-vdW": -1.36}, "energy_per_area_in_rev-vdW-DF2_eV_per_nm²": -3.5, "change_of_work_function_eV": {"rev-vdW-DF2": -0.2, "r²SCAN+rVV10": -0.17, "optB88-vdW": -0.2, "BEEF-vdW": -0.23}, "tilt_of_each_tail_degrees": [64, 63], "thickness_Å": 8.9, "gauche_bonds_within_the_cell's_tails": 0, "each_molecule's_bonds_to_the_face_Å": ["Si–O 1.67", "Si–O 1.66"], "packings_relaxed_with_the_potential": 80, "DFT's_other_packings_above_it_eV_per_molecule": [0.02, 0.21]}], "between_the_densities": {"molecules_per_nm²_with_the_lowest_energy_per_molecule": {"rev-vdW-DF2": 2.61, "r²SCAN+rVV10": 2.61, "optB88-vdW": 2.61, "BEEF-vdW": 2.61}, "one_density_is_within_0.05_eV_of_the_lowest_in_every_method": true, "energy_of_each_added_molecule_eV": {"from 2.23 to 2.61 per nm²": {"rev-vdW-DF2": -1.7, "r²SCAN+rVV10": -1.7, "optB88-vdW": -2.3, "BEEF-vdW": -1.5}, "from 2.61 to 3.13 per nm²": {"rev-vdW-DF2": 0.2, "r²SCAN+rVV10": 0.0, "optB88-vdW": -0.3, "BEEF-vdW": 1.5}}, "note": "An added molecule's energy is a small difference between two layers, which magnifies their errors several times."}, "structure_of_one_layer": {"molecules_per_nm²": 2.61, "cell_Å": [[-5.766, 3.329, 0.0], [-5.766, -3.329, 0.0], [0.0, 0.0, 48.0]], "atoms_Å": ["Si -5.77 1.11 2.50 held", "H -5.77 1.11 1.00 held", "Si -7.69 0.00 3.28 held", "Si -3.87 -0.02 5.64", "Si -5.78 -1.11 6.53", "Si -7.68 2.23 8.72", "Si -9.55 1.08 9.53", "O -9.29 0.90 11.19", "H -3.10 -1.67 11.63", "Si -1.92 1.11 2.50 held", "H -1.92 1.11 1.00 held", "Si -3.84 0.00 3.28 held", "Si -5.77 -3.30 5.63", "Si -7.68 2.23 6.39", "Si -3.84 2.22 8.70", "Si -5.75 1.17 9.55", "O -5.71 1.44 11.22", "H -4.81 1.57 11.58", "Si -3.84 -2.22 2.50 held", "H -3.84 -2.22 1.00 held", "Si 0.00 0.00 3.28 held", "Si -7.67 -0.00 5.63", "Si -9.60 -1.11 6.37", "Si -5.79 -1.12 8.95", "Si -2.02 1.07 9.63", "O -2.40 0.90 11.25", "Si -7.77 -2.26 12.87", "C -9.13 -1.29 13.73", "C -6.10 -1.45 12.98", "C -7.73 -3.97 13.67", "C -6.98 -4.01 15.01", "C -6.93 -5.43 15.60", "C -5.87 -5.64 16.68", "C -5.71 -7.12 17.04", "C -4.56 -7.43 17.99", "C -4.39 -8.93 18.23", "C -3.26 -9.29 19.20", "C -3.12 -10.79 19.42", "C -2.00 -11.17 20.39", "C -1.86 -12.68 20.58", "C -0.74 -13.07 21.55", "H -9.28 -0.29 13.29", "H -10.09 -1.84 13.70", "H -8.87 -1.16 14.79", "H -5.36 -2.05 12.43", "H -6.12 -0.44 12.52", "H -5.76 -1.36 14.02", "H -8.77 -4.34 13.81", "H -7.23 -4.67 12.97", "H -7.45 -3.31 15.74", "H -5.95 -3.65 14.86", "H -7.93 -5.71 15.98", "H -6.72 -6.12 14.77", "H -6.10 -5.05 17.59", "H -4.90 -5.26 16.31", "H -5.55 -7.70 16.10", "H -6.65 -7.51 17.46", "H -4.71 -6.92 18.96", "H -3.61 -7.02 17.58", "H -4.21 -9.44 17.26", "H -5.34 -9.35 18.61", "H -3.43 -8.79 20.17", "H -2.30 -8.88 18.81", "H -2.94 -11.29 18.45", "H -4.08 -11.20 19.80", "H -2.19 -10.69 21.38", "H -1.04 -10.75 20.03", "H -1.67 -13.15 19.59", "H -2.82 -13.10 20.93", "H -0.93 -12.66 22.56", "H 0.23 -12.68 21.21", "H -0.65 -14.16 21.64"]}, "run_times": ["rev-vdW-DF2 relaxation of a molecule in VASP, with the learned potential PET-MAD-S choosing the steps, 4 runs (55 atoms): 516 to 1,080 s each on 32 vCPUs (AMD EPYC).", "single points of a molecule in VASP, in rev-vdW-DF2, optB88-vdW, BEEF-vdW (55 atoms): 659 s on 32 vCPUs (AMD EPYC).", "single points of a molecule in VASP, in r²SCAN+rVV10 (55 atoms): 802 s on 32 vCPUs (Intel Xeon).", "rev-vdW-DF2 relaxation of a molecule in VASP, with the learned potential PET-MAD-S choosing the steps (10 atoms): 458 s on 8 vCPUs (AMD EPYC).", "single points of a molecule in VASP, in rev-vdW-DF2, optB88-vdW, BEEF-vdW (10 atoms): 708 s on 8 vCPUs (AMD EPYC).", "single points of a molecule in VASP, in r²SCAN+rVV10 (10 atoms): 599 s on 8 vCPUs (AMD EPYC).", "search over packings with the learned potential PET-MAD-S and D3, 2 runs (135 to 153 atoms): 955 to 1,047 s each on 32 vCPUs (AMD EPYC, Intel Xeon).", "rev-vdW-DF2 relaxation in VASP, with the learned potential PET-MAD-S choosing the steps, 12 runs (63 to 153 atoms): 290 to 1,329 s each on 32 vCPUs (AMD EPYC, Intel Xeon).", "rev-vdW-DF2 relaxation in VASP, with the learned potential PET-MAD-S choosing the steps, 4 runs (27 to 45 atoms): 283 to 758 s each on 16 vCPUs (AMD EPYC).", "single points in VASP, in rev-vdW-DF2, optB88-vdW, BEEF-vdW, 4 runs (63 to 153 atoms): 295 to 1,326 s each on 32 vCPUs (AMD EPYC, Intel Xeon).", "single points in VASP, in r²SCAN+rVV10, 6 runs (27 to 153 atoms): 185 to 1,095 s each on 32 vCPUs (AMD EPYC, Intel Xeon).", "single points in VASP, in rev-vdW-DF2, with spin, 3 runs (72 to 153 atoms): 268 to 1,079 s each on 32 vCPUs (AMD EPYC).", "single points in VASP, in rev-vdW-DF2, optB88-vdW, BEEF-vdW, 2 runs (27 to 45 atoms): 284 to 518 s each on 16 vCPUs (Intel Xeon).", "search over packings with the learned potential PET-MAD-S and D3 (72 atoms): 509 s on 16 vCPUs (Intel Xeon)."]}